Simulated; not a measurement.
{"formula": "Hf2V2Ru", "space_group": "I4/mmm", "property": "orbital make-up of the electronic states", "method": {"name": "r²SCAN, with Löwdin's projections of the states", "program": "our DFT code", "known_error": "In our tests on 61 crystals, our DFT code and VASP agreed within 0.05 eV on a centre and 1 point on a share nine times in ten, but another choice of orbitals often changes a share by 10 to 60% of itself, and typically moves a centre by 0.1 eV, or by 0.3 for an early metal's d and 0.7 for a metal's p."}, "notes": ["Our DFT code projects the states on free atoms' orbitals, made orthogonal by Löwdin's method, and our own script averages over energy, so counts and shares are approximate.", "A shell's centre is the mean energy of the middle 80% of its filled states, over all its element's atoms, and its marks are the means around their 10% and 90% points. Its count includes its share of the bonds, so a formally empty shell has one too.", "Energies are from the Fermi level, and states are counted down to −12 eV, or −17 for Hf 5d and V 3d. A shell may have gaps between its marks, so its centre is a mean and needn't be a level. Weight in a distant band can pull a mark far out, and the centre too.", "Densities of states are of both spins, and are converged to about 5%, except beside narrow peaks and in dips. Those at the Fermi level are averaged over about 0.1 eV, so beside a steep edge they take in its tail.", "The rest of the states lies in shells that aren't named, such as most elements' outer s, or in no orbital, as between the atoms. Most metals' empty p shells aren't projected on, so their neighbours' counts and shares take in part of that weight.", "These states are calculated without spin–orbit coupling, which would split Hf 5d.", "The remaining notes are on the crystal's structure and ground state.", "r²SCAN can give a metal moments that are too large, or that the real one lacks, and can choose the wrong order.", "r²SCAN's large moments on V made several metals' volumes over 5% too large in our tests."], "caution": "The crystal's structure or ground state is in some doubt; see the notes after the results.", "structure": {"cell": {"a": 3.227, "c": 16.312}, "sites": [["Hf", "4e", 0, 0, 0.4012], ["V", "4e", 0, 0, 0.2058], ["Ru", "2a", 0, 0, 0]], "relaxed_in": "r²SCAN", "starting_structure": "a guess, made by putting other elements into a known structure and scaling its cell"}, "values": {"filled_shells": {"Hf 5d": {"electrons_per_atom": 3.0, "centre_eV": -2.31, "lower_mark_eV": -4.1, "upper_mark_eV": -0.6}, "V 3d": {"electrons_per_atom": 3.9, "centre_eV": -1.57, "lower_mark_eV": -2.9, "upper_mark_eV": -0.4}, "Ru 4d": {"electrons_per_atom": 7.4, "centre_eV": -2.71, "lower_mark_eV": -4.2, "upper_mark_eV": -1.3}}, "states_at_the_fermi_level_per_eV_per_atom": 0.55, "mean_states_per_eV_per_atom_in_ranges_from_the_fermi_level": {"−1.5 to 0 eV": 0.98, "−0.3 to 0 eV": 0.62, "0 to 0.3 eV": 0.58, "0 to 1.5 eV": 0.78}, "shares_at_the_fermi_level_percent": {"V 3d": 51, "Hf 5d": 24, "Ru 4d": 7, "the rest": 18}, "states_at_the_fermi_level_per_eV_per_atom_of_its_element": {"Hf 5d": 0.33, "V 3d": 0.7, "Ru 4d": 0.21}}, "ground_state": {"method": "r²SCAN", "program": "our DFT code", "energy_above_hull_meV_per_atom": 44, "magnetic_order": "antiferromagnetic"}, "notes_on_the_results": {"notes": ["Within 1.5 eV of the Fermi level the density of states, per eV and atom and averaged over about 0.1 eV, is highest (1.99) at the lower end of that range. Within 1.5 eV of the Fermi level it is lowest (0.54) at −0.05 eV.", "The remaining notes are on the crystal's structure and ground state.", "In its magnetic order, a distortion strains the crystal by up to 0.8%, which is averaged out in the structure that is given."]}, "run_times": {"this_property": ["Our DFT code, r²SCAN single point with density of states (10 atoms, 8×8×8 k-mesh, 3,150-point k-mesh for the density of states, spin-polarised): 76 s on 16 vCPUs (AMD EPYC)."]}}